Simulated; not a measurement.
{"formula": "Sr2ScO3I", "space_group": "P4/nmm", "property": "band gap", "method": {"name": "HSE06, without phonons or spin–orbit coupling, but for the values that name the coupling", "program": "dft", "known_error": "In our tests on crystals other than halides to which it gave 4 to 6 eV, HSE06 missed 14 measured band gaps by 0.4 eV on average, nearly always too narrow, and 28 edges of absorption by as much, either way."}, "notes": ["The change that spin–orbit coupling makes to the gap is from HSE06 made self-consistent with it."], "structure": {"origin_choice": 2, "cell": {"a": 4.102, "c": 16.128}, "sites": [["Sr", "2c", 0.25, 0.25, 0.0837], ["Sr", "2c", 0.25, 0.25, 0.3006], ["Sc", "2c", 0.25, 0.25, 0.8141], ["O", "2c", 0.25, 0.25, 0.9358], ["O", "4f", 0.75, 0.25, 0.205], ["I", "2c", 0.25, 0.25, 0.5964]], "relaxed_in": "r²SCAN+rVV10", "starting_structure": "a guess, made by putting other elements into another crystal's structure, and relaxing or resizing it with learned potentials"}, "values": {"band_gap_eV": 4.98, "gap_type": "direct", "valence_top_at": "Γ", "conduction_bottom_at": "Γ", "least_direct_gap_eV": 4.98, "band_gap_with_spin_orbit_eV": 4.63, "least_direct_gap_with_spin_orbit_eV": 4.63}, "ground_state": {"method": "r²SCAN+rVV10", "program": "dft", "energy_above_hull_meV_per_atom": 0, "band_gap_eV": 4.31, "band_gap_with_spin_orbit_eV": 4.0, "magnetic_order": "none"}, "notes_on_the_results": {"notes": ["The valence bands are as high at Z, to within 0.01 eV."]}, "run_times": {"this_property": ["HSE06 single point with band energies, 2 runs (14 atoms): 7 s (16 k-points, bands at 1 k-point) and 25 s (36 k-points, bands at 4 k-points) on 16 vCPUs.", "HSE06+SOC single point with band energies (14 atoms, 16 k-points, bands at 1 k-point): 50 s on 16 vCPUs (Intel Xeon).", "Together these used 22 vCPU-minutes."]}}